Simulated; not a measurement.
{"series": "Selective deposition: MoO₂Br₂ [dibromodioxomolybdenum] on a layer of each inhibitor on amorphous Al₂O₃ with 7.2 OH per nm²", "what_changes": "the inhibitor", "about": "These values are gathered from the members' own records, and the series may have further members that aren't given here. A pair of members is compared in the methods that have both. The methods disagree on it if two put it in opposite orders, each by more than any stated margin, and it's otherwise too close to tell if one is within that margin. Signs are counted likewise. A percentage is null where the mean size is within the margin. Agreement between methods doesn't show that they're right.", "quantities": [{"quantity": "the whole precursor's adsorption energy on the full layer, in eV", "methods_and_checks": ["Plane-wave PAW DFT on slabs in the DFT code. Learned potentials proposed the structures, r²SCAN+rVV10 converged them, and any other method is a single point on those. Energies have no zero-point terms. Each member has the fastest of its searched reactions, by transition-state theory at 250 °C and 10 Pa, so the sort can change along the series. A product can fall back until its by-product leaves, or until a further step uses it up, which is assumed to take a second. An H atom that splits off an arriving molecule on a metal is assumed not to return. The layer is one packing in a small periodic cell, on an ideal slab, and a missing molecule repeats in every cell. A real layer has a range of gaps, and boundaries and dirt, and can spread aside to make room. A co-reactant can also change it, as by hydrolysing a silane's remaining ligands. So these numbers don't say whether a real film grows. No barrier in a layer has been checked against a measurement. Forty cases on layers were searched again, from another seed and with twice the effort. In r²SCAN+rVV10, 76 bound states moved by 0.06 eV on average (5% of the binding), and three were lower by 0.2 to 0.9 eV. 126 reactions' tops moved by 0.15 eV (13% of their mean distance from the gas's level): 12 were lower by 0.2 to 1.3 eV, and 14 higher by 0.2 to 1.0. So the fastest rate at 250 °C moved over a hundredfold on 17 of 75 faces. Both searches share their potentials and their rules for sites, and can miss the same path. These are calculated steps on ideal slabs, and no forecast of whether or where a film grows, even where the methods agree. A rule that we built on such steps called 22 of 50 published cases of selective deposition rightly (44%), where always saying “no selectivity” gets 25."], "members": [{"member": "AcOH [acetic acid]", "r²SCAN+rVV10": -0.94, "rev-vdW-DF2": -0.7, "optB88-vdW": -0.9, "HSE06-D3(BJ)": -1.0, "ωB97M-V": -1.04}, {"member": "Hacac [acetylacetone (enol)]", "r²SCAN+rVV10": -0.5, "rev-vdW-DF2": -0.43, "optB88-vdW": -0.62, "HSE06-D3(BJ)": -0.59}, {"member": "SiMe₂(NMe₂)₂ [bis(dimethylamino)dimethylsilane]", "r²SCAN+rVV10": -1.31, "rev-vdW-DF2": -1.03, "optB88-vdW": -1.26, "HSE06-D3(BJ)": -1.53}, {"member": "SiMe₃(NMe₂) [(dimethylamino)trimethylsilane]", "r²SCAN+rVV10": -0.65, "rev-vdW-DF2": -0.42, "optB88-vdW": -0.71, "HSE06-D3(BJ)": -0.81}, {"member": "aniline", "r²SCAN+rVV10": -0.32, "rev-vdW-DF2": -0.27, "optB88-vdW": -0.41, "HSE06-D3(BJ)": -0.41}], "agreement": {"margin": 0.1, "all methods": {"on_each_member's_sign": {"agree": 5, "disagree": 0}, "on_each_pair's_order": {"agree": 9, "disagree": 0, "too_close_to_tell": 1}}, "rev-vdW-DF2 against r²SCAN+rVV10": {"on_each_member's_sign": {"agree": 5, "disagree": 0}, "on_each_pair's_order": {"agree": 9, "disagree": 0, "too_close_to_tell": 1}, "mean_difference": 0.174, "mean_absolute_difference_as_percent_of_the_mean_size": 23.4, "mean_absolute_difference_in_changes_between_members_as_percent_of_their_mean_size": 26.0}, "optB88-vdW against r²SCAN+rVV10": {"on_each_member's_sign": {"agree": 5, "disagree": 0}, "on_each_pair's_order": {"agree": 9, "disagree": 0, "too_close_to_tell": 1}, "mean_difference": -0.036, "mean_absolute_difference_as_percent_of_the_mean_size": 9.7, "mean_absolute_difference_in_changes_between_members_as_percent_of_their_mean_size": 19.4}, "HSE06-D3(BJ) against r²SCAN+rVV10": {"on_each_member's_sign": {"agree": 5, "disagree": 0}, "on_each_pair's_order": {"agree": 10, "disagree": 0}, "mean_difference": -0.124, "mean_absolute_difference_as_percent_of_the_mean_size": 16.7, "mean_absolute_difference_in_changes_between_members_as_percent_of_their_mean_size": 16.1}}}, {"quantity": "the energy of the fastest reaction's top on the full layer, from the reactants, in eV", "methods_and_checks": ["Plane-wave PAW DFT on slabs in the DFT code. Learned potentials proposed the structures, r²SCAN+rVV10 converged them, and any other method is a single point on those. Energies have no zero-point terms. Each member has the fastest of its searched reactions, by transition-state theory at 250 °C and 10 Pa, so the sort can change along the series. A product can fall back until its by-product leaves, or until a further step uses it up, which is assumed to take a second. An H atom that splits off an arriving molecule on a metal is assumed not to return. The layer is one packing in a small periodic cell, on an ideal slab, and a missing molecule repeats in every cell. A real layer has a range of gaps, and boundaries and dirt, and can spread aside to make room. A co-reactant can also change it, as by hydrolysing a silane's remaining ligands. So these numbers don't say whether a real film grows. No barrier in a layer has been checked against a measurement. Forty cases on layers were searched again, from another seed and with twice the effort. In r²SCAN+rVV10, 76 bound states moved by 0.06 eV on average (5% of the binding), and three were lower by 0.2 to 0.9 eV. 126 reactions' tops moved by 0.15 eV (13% of their mean distance from the gas's level): 12 were lower by 0.2 to 1.3 eV, and 14 higher by 0.2 to 1.0. So the fastest rate at 250 °C moved over a hundredfold on 17 of 75 faces. Both searches share their potentials and their rules for sites, and can miss the same path. These are calculated steps on ideal slabs, and no forecast of whether or where a film grows, even where the methods agree. A rule that we built on such steps called 22 of 50 published cases of selective deposition rightly (44%), where always saying “no selectivity” gets 25."], "members": [{"member": "AcOH [acetic acid]", "note": "O–H* + MoO₂Br₂ → O–MoO₂Br* + HBr. Somewhere on its path other bonds changed too, or an inhibitor was pushed up.", "r²SCAN+rVV10": 0.83, "rev-vdW-DF2": 1.08, "optB88-vdW": 0.8, "HSE06-D3(BJ)": 0.83, "ωB97M-V": 0.93}, {"member": "Hacac [acetylacetone (enol)]", "note": "O–H* + MoO₂Br₂ → O–MoO₂Br* + HBr. Somewhere on its path other bonds changed too, or an inhibitor was pushed up.", "rev-vdW-DF2": 1.43, "optB88-vdW": 1.14, "HSE06-D3(BJ)": 1.2}, {"member": "SiMe₂(NMe₂)₂ [bis(dimethylamino)dimethylsilane]", "note": "O–H* + MoO₂Br₂ → O–MoO₂Br* + HBr. Somewhere on its path other bonds changed too, or an inhibitor was pushed up.", "r²SCAN+rVV10": -0.38, "rev-vdW-DF2": -0.16, "optB88-vdW": -0.4, "HSE06-D3(BJ)": -0.56}, {"member": "SiMe₃(NMe₂) [(dimethylamino)trimethylsilane]", "note": "O–H* + MoO₂Br₂ → O–MoO₂Br* + HBr. Somewhere on its path other bonds changed too, or an inhibitor was pushed up.", "r²SCAN+rVV10": 0.19, "rev-vdW-DF2": 0.48, "optB88-vdW": 0.2, "HSE06-D3(BJ)": 0.05}, {"member": "aniline", "note": "[C₆H₆N]* + MoO₂Br₂ → Br* + [C₆H₆N]MoO₂Br, where the inhibitor's group is in square brackets. Its top is a constrained structure, and no saddle.", "r²SCAN+rVV10": 1.09, "rev-vdW-DF2": 1.37, "optB88-vdW": 1.17, "HSE06-D3(BJ)": 0.95}]}, {"quantity": "the whole precursor's adsorption energy on the layer with one molecule missing, in eV", "methods_and_checks": ["Plane-wave PAW DFT on slabs in the DFT code. Learned potentials proposed the structures, r²SCAN+rVV10 converged them, and any other method is a single point on those. Energies have no zero-point terms. Each member has the fastest of its searched reactions, by transition-state theory at 250 °C and 10 Pa, so the sort can change along the series. A product can fall back until its by-product leaves, or until a further step uses it up, which is assumed to take a second. An H atom that splits off an arriving molecule on a metal is assumed not to return. The layer is one packing in a small periodic cell, on an ideal slab, and a missing molecule repeats in every cell. A real layer has a range of gaps, and boundaries and dirt, and can spread aside to make room. A co-reactant can also change it, as by hydrolysing a silane's remaining ligands. So these numbers don't say whether a real film grows. No barrier in a layer has been checked against a measurement. Forty cases on layers were searched again, from another seed and with twice the effort. In r²SCAN+rVV10, 76 bound states moved by 0.06 eV on average (5% of the binding), and three were lower by 0.2 to 0.9 eV. 126 reactions' tops moved by 0.15 eV (13% of their mean distance from the gas's level): 12 were lower by 0.2 to 1.3 eV, and 14 higher by 0.2 to 1.0. So the fastest rate at 250 °C moved over a hundredfold on 17 of 75 faces. Both searches share their potentials and their rules for sites, and can miss the same path. These are calculated steps on ideal slabs, and no forecast of whether or where a film grows, even where the methods agree. A rule that we built on such steps called 22 of 50 published cases of selective deposition rightly (44%), where always saying “no selectivity” gets 25."], "members": [{"member": "AcOH [acetic acid]", "r²SCAN+rVV10": -1.15, "rev-vdW-DF2": -0.86, "optB88-vdW": -1.11, "HSE06-D3(BJ)": -1.25}, {"member": "Hacac [acetylacetone (enol)]", "r²SCAN+rVV10": -1.1, "rev-vdW-DF2": -0.8, "optB88-vdW": -1.07, "HSE06-D3(BJ)": -1.25, "ωB97M-V": -1.25}, {"member": "SiMe₂(NMe₂)₂ [bis(dimethylamino)dimethylsilane]", "r²SCAN+rVV10": -1.56, "rev-vdW-DF2": -1.23, "optB88-vdW": -1.48, "HSE06-D3(BJ)": -1.74}, {"member": "SiMe₃(NMe₂) [(dimethylamino)trimethylsilane]", "r²SCAN+rVV10": -1.42, "rev-vdW-DF2": -1.22, "optB88-vdW": -1.47, "HSE06-D3(BJ)": -1.61, "ωB97M-V": -1.43}, {"member": "aniline", "r²SCAN+rVV10": -0.73, "rev-vdW-DF2": -0.48, "optB88-vdW": -0.74, "HSE06-D3(BJ)": -0.89}], "agreement": {"margin": 0.1, "all methods": {"on_each_member's_sign": {"agree": 5, "disagree": 0}, "on_each_pair's_order": {"agree": 8, "disagree": 0, "too_close_to_tell": 2}}, "rev-vdW-DF2 against r²SCAN+rVV10": {"on_each_member's_sign": {"agree": 5, "disagree": 0}, "on_each_pair's_order": {"agree": 8, "disagree": 0, "too_close_to_tell": 2}, "mean_difference": 0.274, "mean_absolute_difference_as_percent_of_the_mean_size": 23.0, "mean_absolute_difference_in_changes_between_members_as_percent_of_their_mean_size": 15.7}, "optB88-vdW against r²SCAN+rVV10": {"on_each_member's_sign": {"agree": 5, "disagree": 0}, "on_each_pair's_order": {"agree": 8, "disagree": 0, "too_close_to_tell": 2}, "mean_difference": 0.018, "mean_absolute_difference_as_percent_of_the_mean_size": 3.5, "mean_absolute_difference_in_changes_between_members_as_percent_of_their_mean_size": 15.7}, "HSE06-D3(BJ) against r²SCAN+rVV10": {"on_each_member's_sign": {"agree": 5, "disagree": 0}, "on_each_pair's_order": {"agree": 9, "disagree": 0, "too_close_to_tell": 1}, "mean_difference": -0.156, "mean_absolute_difference_as_percent_of_the_mean_size": 13.1, "mean_absolute_difference_in_changes_between_members_as_percent_of_their_mean_size": 10.6}, "ωB97M-V against r²SCAN+rVV10": {"on_each_member's_sign": {"agree": 2, "disagree": 0}, "on_each_pair's_order": {"agree": 1, "disagree": 0}, "mean_difference": -0.08, "mean_absolute_difference_as_percent_of_the_mean_size": 6.3, "mean_absolute_difference_in_changes_between_members_as_percent_of_their_mean_size": 43.7}}}, {"quantity": "the energy of the fastest reaction's top on the layer with one molecule missing, from the reactants, in eV", "methods_and_checks": ["Plane-wave PAW DFT on slabs in the DFT code. Learned potentials proposed the structures, r²SCAN+rVV10 converged them, and any other method is a single point on those. Energies have no zero-point terms. Each member has the fastest of its searched reactions, by transition-state theory at 250 °C and 10 Pa, so the sort can change along the series. A product can fall back until its by-product leaves, or until a further step uses it up, which is assumed to take a second. An H atom that splits off an arriving molecule on a metal is assumed not to return. The layer is one packing in a small periodic cell, on an ideal slab, and a missing molecule repeats in every cell. A real layer has a range of gaps, and boundaries and dirt, and can spread aside to make room. A co-reactant can also change it, as by hydrolysing a silane's remaining ligands. So these numbers don't say whether a real film grows. No barrier in a layer has been checked against a measurement. Forty cases on layers were searched again, from another seed and with twice the effort. In r²SCAN+rVV10, 76 bound states moved by 0.06 eV on average (5% of the binding), and three were lower by 0.2 to 0.9 eV. 126 reactions' tops moved by 0.15 eV (13% of their mean distance from the gas's level): 12 were lower by 0.2 to 1.3 eV, and 14 higher by 0.2 to 1.0. So the fastest rate at 250 °C moved over a hundredfold on 17 of 75 faces. Both searches share their potentials and their rules for sites, and can miss the same path. These are calculated steps on ideal slabs, and no forecast of whether or where a film grows, even where the methods agree. A rule that we built on such steps called 22 of 50 published cases of selective deposition rightly (44%), where always saying “no selectivity” gets 25."], "members": [{"member": "AcOH [acetic acid]", "note": "O–H* + MoO₂Br₂ → O–MoO₂Br* + HBr. Somewhere on its path inhibitors have moved across the face, with no barrier calculated for that. Somewhere on its path other bonds changed too, or an inhibitor was pushed up.", "r²SCAN+rVV10": 0.25, "rev-vdW-DF2": 0.51, "optB88-vdW": 0.19, "HSE06-D3(BJ)": 0.07}, {"member": "Hacac [acetylacetone (enol)]", "note": "O–H* + MoO₂Br₂ → O–MoO₂Br* + HBr.", "r²SCAN+rVV10": -0.66, "rev-vdW-DF2": -0.32, "optB88-vdW": -0.58, "HSE06-D3(BJ)": -0.75, "ωB97M-V": -0.73}, {"member": "SiMe₂(NMe₂)₂ [bis(dimethylamino)dimethylsilane]", "note": "O–H* + MoO₂Br₂ → O–MoO₂Br* + HBr. Somewhere on its path other bonds changed too, or an inhibitor was pushed up.", "r²SCAN+rVV10": -0.85, "rev-vdW-DF2": -0.59, "optB88-vdW": -0.8, "HSE06-D3(BJ)": -1.02}, {"member": "SiMe₃(NMe₂) [(dimethylamino)trimethylsilane]", "note": "O–H* + MoO₂Br₂ → O–MoO₂Br* + HBr.", "r²SCAN+rVV10": -0.75, "rev-vdW-DF2": -0.59, "optB88-vdW": -0.84, "HSE06-D3(BJ)": -0.93, "ωB97M-V": -0.68}, {"member": "aniline", "note": "[C₆H₅N]H* + MoO₂Br₂ → [C₆H₅N]MoO₂Br* + HBr, where the inhibitor's group is in square brackets.", "r²SCAN+rVV10": 0.44, "rev-vdW-DF2": 0.56, "optB88-vdW": 0.32, "HSE06-D3(BJ)": 0.28}], "agreement": {"margin": 0.1, "all methods": {"on_each_member's_sign": {"agree": 4, "disagree": 0, "too_close_to_tell": 1}, "on_each_pair's_order": {"agree": 7, "disagree": 0, "too_close_to_tell": 3}}, "rev-vdW-DF2 against r²SCAN+rVV10": {"on_each_member's_sign": {"agree": 5, "disagree": 0}, "on_each_pair's_order": {"agree": 7, "disagree": 0, "too_close_to_tell": 3}, "mean_difference": 0.228, "mean_absolute_difference_as_percent_of_the_mean_size": 38.6, "mean_absolute_difference_in_changes_between_members_as_percent_of_their_mean_size": 15.1}, "optB88-vdW against r²SCAN+rVV10": {"on_each_member's_sign": {"agree": 5, "disagree": 0}, "on_each_pair's_order": {"agree": 8, "disagree": 0, "too_close_to_tell": 2}, "mean_difference": -0.028, "mean_absolute_difference_as_percent_of_the_mean_size": 13.6, "mean_absolute_difference_in_changes_between_members_as_percent_of_their_mean_size": 15.1}, "HSE06-D3(BJ) against r²SCAN+rVV10": {"on_each_member's_sign": {"agree": 4, "disagree": 0, "too_close_to_tell": 1}, "on_each_pair's_order": {"agree": 8, "disagree": 0, "too_close_to_tell": 2}, "mean_difference": -0.156, "mean_absolute_difference_as_percent_of_the_mean_size": 26.4, "mean_absolute_difference_in_changes_between_members_as_percent_of_their_mean_size": 5.6}, "ωB97M-V against r²SCAN+rVV10": {"on_each_member's_sign": {"agree": 2, "disagree": 0}, "on_each_pair's_order": {"agree": 0, "disagree": 0, "too_close_to_tell": 1}, "mean_difference": 0.0, "mean_absolute_difference_as_percent_of_the_mean_size": 9.9, "mean_absolute_difference_in_changes_between_members_as_percent_of_their_mean_size": null}}}]}